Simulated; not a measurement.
{"formula": "Ti8PdAg3", "space_group": "P4/mmm", "property": "plasma frequency and Fermi velocity", "method": {"name": "r²SCAN", "program": "The DFT code and BoltzTraP2 26.3.1", "known_error": "In our tests on 28 metals, its plasma frequencies missed the measured ones by 13% in the median and were mostly too high, most of all in the magnets Fe and FeSn, at 1.7 and 2.6 times the measured."}, "notes": ["BoltzTraP2 interpolated the bands from 288 irreducible k-points. The sums over the Fermi surface are at 300 K, without spin–orbit coupling. The plasma frequency is Drude's, unscreened. All electrons are taken to have one mean free path λ, which isn't calculated. Correlations that make electrons heavier are left out."], "values": {"plasma_frequency_eV": 3.34, "rms_fermi_velocity_1e5_m_per_s": 3.71, "resistivity_times_mean_free_path_1e-16_ohm_m2": 17.4, "lowest_plasma_frequency_eV": 3.28, "highest_plasma_frequency_eV": 3.47, "resistivity_times_mean_free_path_along_best_axis_1e-16_ohm_m2": 15.9, "resistivity_times_mean_free_path_along_worst_axis_1e-16_ohm_m2": 18.3}, "structure": {"cell": {"a": 2.935, "c": 23.42}, "sites": [["Ti", "2g", 0, 0, 0.1589], ["Ti", "2g", 0, 0, 0.3332], ["Ti", "2h", 0.5, 0.5, 0.0787], ["Ti", "2h", 0.5, 0.5, 0.4127], ["Pd", "1a", 0, 0, 0], ["Ag", "1b", 0, 0, 0.5], ["Ag", "2h", 0.5, 0.5, 0.2458]], "relaxed_in": "r²SCAN", "starting_structure": "a guess, made by putting other elements into another crystal's structure, and relaxing or resizing it with learned potentials"}, "ground_state": {"method": "r²SCAN", "program": "dft", "energy_above_hull_meV_per_atom": 3, "magnetic_order": "none"}, "notes_on_the_results": {"notes": ["The plasma frequency is 3.28 eV in the ab plane and 3.47 along c, with a root mean square of 3.34. On their own k-mesh, these sums have 0.52 states per eV and atom at the Fermi level.", "The resistivity times λ is 18.3 × 10⁻¹⁶ Ω m² in the ab plane and 15.9 along c, with a harmonic mean of 17.4."]}, "run_times": {"this_property": ["r²SCAN single point with band energies (12 atoms, 242 k-points, bands at 63 k-points): 31 s on 4 vCPUs (AMD EPYC).", "r²SCAN single point with band energies, 4 runs (12 atoms, 242 k-points): from 13 s (bands at 120 k-points) to 21 s (bands at 320 k-points) on 16 vCPUs (AMD EPYC), summing to 72 s.", "BoltzTraP2, band interpolation and Boltzmann transport, 3 runs (12 atoms): from 3 s (9 bands, 63 irreducible k-points) to 4 s (10 bands, 288 irreducible k-points) on 4 vCPUs (AMD EPYC), summing to 10 s.", "Together these used 22 vCPU-minutes."]}}